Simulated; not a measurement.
{"formula": "Ti6GeTe2", "space_group": "P-62m", "property": "orbital make-up of the electronic states", "method": {"name": "r²SCAN, with Löwdin's projections of the states", "program": "our DFT code", "known_error": "In our tests on 61 crystals, our DFT code and VASP agreed within 0.05 eV on a centre and 1 point on a share nine times in ten, but another choice of orbitals often changes a share by 10 to 60% of itself, and typically moves a centre by 0.1 eV, or by 0.3 for an early metal's d and 0.7 for a metal's p."}, "notes": ["Our DFT code projects the states on free atoms' orbitals, made orthogonal by Löwdin's method, and our own script averages over energy, so counts and shares are approximate.", "A shell's centre is the mean energy of the middle 80% of its filled states, over all its element's atoms, and its marks are the means around their 10% and 90% points. Its count includes its share of the bonds, so a formally empty shell has one too.", "Energies are from the Fermi level, and states are counted down to −17 eV. A shell may have gaps between its marks, so its centre is a mean and needn't be a level. Weight in a distant band can pull a mark far out, and the centre too.", "Densities of states are of both spins, and are converged to about 5%, except beside narrow peaks and in dips. Those at the Fermi level are averaged over about 0.1 eV, so beside a steep edge they take in its tail.", "The rest of the states lies in shells that aren't named, such as most elements' outer s, or in no orbital, as between the atoms. Most metals' empty p shells aren't projected on, so their neighbours' counts and shares take in part of that weight.", "These states are calculated without spin–orbit coupling, which would split Te 5p.", "The remaining notes are on the crystal's structure and ground state.", "r²SCAN can give a metal moments that are too large, or that the real one lacks, and can choose the wrong order."], "values": {"filled_shells": {"Ti 3d": {"electrons_per_atom": 3.1, "centre_eV": -1.58, "lower_mark_eV": -5.0, "upper_mark_eV": -0.2}, "Ge 4s": {"electrons_per_atom": 1.3, "centre_eV": -9.55, "lower_mark_eV": -10.0, "upper_mark_eV": -7.9}, "Ge 4p": {"electrons_per_atom": 3.3, "centre_eV": -3.33, "lower_mark_eV": -4.7, "upper_mark_eV": -2.2}, "Te 5s": {"electrons_per_atom": 1.6, "centre_eV": -13.34, "lower_mark_eV": -13.9, "upper_mark_eV": -11.7}, "Te 5p": {"electrons_per_atom": 4.4, "centre_eV": -5.24, "lower_mark_eV": -6.6, "upper_mark_eV": -3.4}}, "states_at_the_fermi_level_per_eV_per_atom": 0.71, "mean_states_per_eV_per_atom_in_ranges_from_the_fermi_level": {"−1.5 to 0 eV": 0.98, "−0.3 to 0 eV": 1.01, "0 to 0.3 eV": 0.55, "0 to 1.5 eV": 1.07}, "shares_at_the_fermi_level_percent": {"Ti 3d": 91, "Te 5p": 2, "Ge 4p": 1, "the rest": 6}, "states_at_the_fermi_level_per_eV_per_atom_of_its_element": {"Ti 3d": 0.97, "Ge 4s": 0.002, "Ge 4p": 0.056, "Te 5s": 0.004, "Te 5p": 0.049}}, "structure": {"cell": {"a": 7.123, "c": 3.681}, "sites": [["Ti", "3f", 0.3832, 0, 0], ["Ti", "3g", 0.7561, 0, 0.5], ["Ge", "1a", 0, 0, 0], ["Te", "2d", "1/3", "2/3", 0.5]], "relaxed_in": "r²SCAN", "starting_structure": "a guess, made by putting other elements into another crystal's structure, and relaxing or resizing it with learned potentials"}, "ground_state": {"method": "r²SCAN", "program": "our DFT code", "energy_above_hull_meV_per_atom": 52, "magnetic_order": "ferromagnetic"}, "notes_on_the_results": {"notes": ["Within 1.5 eV of the Fermi level the density of states, per eV and atom and averaged over about 0.1 eV, is highest (1.85) at the upper end of that range. Within 1.5 eV of the Fermi level it is lowest (0.45) at −0.45 eV."]}, "run_times": {"this_property": ["Our DFT code, r²SCAN single point with density of states (9 atoms, 360 k-points, 2,178-point k-mesh for the density of states, spin-polarised): 53 s on 16 vCPUs (AMD EPYC)."]}}